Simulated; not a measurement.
{"property": "the binding of an adsorbed atom to a step, and its effect on the step's energy", "crystal": "fcc Cu", "terrace": "(100)", "step": "the step along [011]", "guest": "Si", "series": ["Adsorbed atoms at the step along [011] on Cu(100), by the guest", "Si adsorbed at steps, by the surface and its step"], "method": "Plane-wave PAW DFT in VASP 6.6.1, in r²SCAN+rVV10, PBEsol and RPBE, with the datasets Si and Cu (made for PBE), a cutoff of 400 eV and 0.3 eV of first-order Methfessel–Paxton smearing, from which the energies are extrapolated to none. In rVV10, b is 11.95. PBEsol relaxed the atoms, keeping their symmetry, until no force passed 0.019 eV/Å, with rough real-space projectors and 12 k-points in the whole zone. Each method's energy is a single point on that structure, stretched to the method's own bulk lattice, on 20 k-points in PBEsol and as dense a mesh in the others. The runs have no spin. There is no spin–orbit, zero-point or thermal term. No reconstruction was tried, though some real faces and edges have one. The slab is a (9 -1 1) vicinal face of 81 atoms, about 6 layers thick with its lowest 39 atoms held, whose terraces are 11.4 Å wide. It has one guest in each 7.6 Å along the steps. All sites share that cell and k-mesh, and the single points have a dipole correction.", "definitions": "The guest was relaxed from 3 hollow, bridge and top sites in the terrace's middle, and from 5 at the step: the hollows beside its edge or its foot, which is the lower terrace's first bare row, and the edge's bridges and tops. Of those starts, 5 were stopped after at most 15 steps, while still moving and over 0.5 eV above the lowest at the same place. Starts that ended alike are listed once, and one that slid to a repeat of a terrace's site nearer to a step is left out, though it can lie lower. Up to three sites at each place, within 0.15 eV of its lowest, then had each method's single point. No vibrations were calculated, so some sites may be saddles. Sites under the surface, at kinks or in place of a host's atom weren't tried, and may lie lower. The binding is the lowest energy in the terrace's middle less the lowest at the step, so a positive one means that the guest gathers at steps. The ratio of occupancies is the Boltzmann factor of that alone, for dilute guests in equilibrium. The change in the step's energy is for moving one guest from the terraces to each 7.6 Å of step. Distances are PBEsol's, with the edge and the terrace's plane taken at the unrelaxed sites, and neighbours' coordinates are along the step, across it towards the lower terrace, and up from the terrace. A change in the work function is from the clean slab's, is converged only to about 0.04 eV, and is left out where a run's density hadn't settled enough for that.", "known_errors": "This method missed our check against 30 observations of whether a guest gathers at steps, which asked it to beat always guessing steps. The sign of r²SCAN+rVV10's binding was right in 27 of the 29 that it was run on, and PBEsol's and RPBE's in 28 of 30, exactly as many as by that guess. Every wrong sign was that of a binding within about 0.06 eV of zero, and r²SCAN+rVV10's for Fe in Pt compared unlike magnetic states. The test is weak: only two of the observed guests stay on terraces, several were seen as rows and not as single atoms, and it doesn't test the binding's size. Those counts are for our usual k-mesh. On a denser one, r²SCAN+rVV10's binding of S on Cu(100) goes from just under zero to 0.02 eV, which makes that sign wrong too. The cell's size is the largest numerical error that we found. In PBEsol tests of guests on Cu, Mo and Ru, terraces about 1.5 times as wide moved the binding by 0.01 to 0.12 eV, which is 5 to 40% of those over 0.1 eV. From five to seven layers, that of Cu in Mo ranged from 0.30 to 0.35 eV. From five to eight, that of In in Cu fell from 0.13 to 0.09 eV, though on a denser k-mesh only from 0.11 to 0.10. Denser meshes moved four guests' bindings by at most 0.02 eV (17%), but that of S on a thinner slab of Cu(100) from 0.03 to 0.06 eV. For 40 guests on Cu and Ag that we chose for their sensitivity to the mesh, one 1.4 times as dense each way as our usual one moved the bindings by a median of 0.03 eV and by at most 0.05 eV, and those over 0.1 eV by 4 to 30%. On Al, a mesh 1.7 times as dense each way as our usual one moved them by up to 0.05 eV, which took that of Ag from 0.25 to 0.20 eV (20%). Relaxing in each method moved those of In and O on Cu, which have no spin, by under 0.01 eV (5%). In r²SCAN+rVV10 it lowered that of Mo in Cu, whose moment differs between methods, by 0.03 eV (19%). Randomly moved starts found no lower site in four cases.", "binding_to_the_step_eV": {"r²SCAN+rVV10": 0.36, "PBEsol": 0.38, "RPBE": 0.29}, "agreement": "The methods agree on its sign, and their range is 25% of their mean.", "lowest_at_the_step": {"r²SCAN+rVV10": "site 2", "PBEsol": "site 2", "RPBE": "site 2"}, "check_of_the_k_mesh": "On the relaxations' mesh, which is about 1.5 times as coarse each way, PBEsol's binding changes by -11 meV (3%), and its energies relative to the terrace by up to 11 meV.", "log10_of_the_ratio_of_the_best_step_site's_occupancy_to_the_best_terrace_site's": {"25 °C": {"r²SCAN+rVV10": 6.2, "PBEsol": 6.4, "RPBE": 4.9}, "200 °C": {"r²SCAN+rVV10": 3.9, "PBEsol": 4.0, "RPBE": 3.1}, "400 °C": {"r²SCAN+rVV10": 2.7, "PBEsol": 2.8, "RPBE": 2.2}}, "change_in_the_step's_energy_at_this_coverage_meV_per_ang": {"r²SCAN+rVV10": -48, "PBEsol": -50, "RPBE": -37}, "clean_step_energy_from_thicker_slabs_meV_per_ang": {"r²SCAN+rVV10": 71, "PBEsol": 65, "RPBE": 46}, "sites": [{"site": 1, "place": "on the terrace", "nearest_atoms": "4 Cu of the terrace at 2.29 Å", "above_the_terrace's_plane_ang": 1.37, "energy_relative_to_the_lowest_on_the_terrace_eV": {"r²SCAN+rVV10": 0.0, "PBEsol": 0.0, "RPBE": 0.0}, "change_in_the_work_function_eV": {"PBEsol": 0.08}, "neighbours_from_the_guest_ang": ["Cu 1.31 1.29 -1.36", "Cu -1.31 1.29 -1.36", "Cu 1.31 -1.32 -1.34", "Cu -1.31 -1.32 -1.34", "Cu 0.00 -0.03 -3.13"]}, {"site": 2, "place": "at the step", "nearest_atoms": "2 Cu of the foot at 2.33 Å, 2 Cu of the terrace at 2.36 Å and 1 Cu of the edge at 2.40 Å", "beyond_the_edge_ang": 2.43, "above_the_edge_ang": -0.28, "energy_relative_to_the_lowest_on_the_terrace_eV": {"r²SCAN+rVV10": -0.36, "PBEsol": -0.38, "RPBE": -0.29}, "change_in_the_work_function_eV": {"PBEsol": 0.04}, "neighbours_from_the_guest_ang": ["Cu 1.35 -1.16 -1.50", "Cu -1.35 -1.16 -1.50", "Cu -1.28 1.38 -1.42", "Cu 1.28 1.38 -1.42", "Cu 0.00 -2.39 0.20", "Cu 0.00 0.08 -3.26"]}, {"site": 3, "place": "at the step", "nearest_atoms": "2 Cu of the edge at 2.29 Å and 2 Cu of the terrace at 2.30 Å", "beyond_the_edge_ang": -1.25, "above_the_edge_ang": 1.34, "energy_above_this_place's_lowest_in_the_relaxations_eV": {"PBEsol": 0.38}}], "clean_slab_in_PBEsol": {"work_function_eV": 4.6, "atom_of_the_terrace": {"neighbours_within_3.0_ang": 8, "filled_d_states'_centre_relative_to_the_Fermi_level_eV": -2.42}, "atom_of_the_foot": {"neighbours_within_3.0_ang": 10, "filled_d_states'_centre_relative_to_the_Fermi_level_eV": -2.65}, "atom_of_the_edge": {"neighbours_within_3.0_ang": 7, "filled_d_states'_centre_relative_to_the_Fermi_level_eV": -2.4}}, "bulk_lattices_ang": {"r²SCAN+rVV10": {"a": 3.571}, "PBEsol": {"a": 3.57}, "RPBE": {"a": 3.677}}, "run_times": ["r²SCAN+rVV10 fit of a bulk lattice, in VASP (1 atoms): 269 s on 16 vCPUs (AMD EPYC).", "PBEsol fit of a bulk lattice, in VASP (1 atoms): 50 s on 16 vCPUs (AMD EPYC).", "RPBE fit of a bulk lattice, in VASP (1 atoms): 55 s on 16 vCPUs (AMD EPYC).", "PBEsol relaxation of a slab, in VASP (27 atoms): 529 s on 16 vCPUs (AMD EPYC).", "PBEsol relaxation of a slab, in VASP, 3 runs (82 atoms): 1,637 to 1,878 s each on 32 vCPUs (AMD EPYC).", "PBEsol relaxation of a slab, in VASP, which ended unfinished, 5 runs (82 atoms): 2,051 to 2,729 s each on 32 vCPUs (AMD EPYC, Intel Xeon).", "PBEsol single point of a slab, in VASP, 4 runs (81 to 82 atoms): 727 to 1,121 s each on 32 vCPUs (AMD EPYC).", "r²SCAN+rVV10 single point of a slab, in VASP, 2 runs (82 atoms): 799 to 1,674 s each on 32 vCPUs (AMD EPYC).", "RPBE single point of a slab, in VASP, 2 runs (82 atoms): 570 to 650 s each on 32 vCPUs (AMD EPYC, Intel Xeon)."]}